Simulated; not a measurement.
{"formula": "FeTaTe4", "space_group": "Pmn2_1", "property": "Bader charges", "method": {"name": "r²SCAN+rVV10, with Bader's analysis of the density", "program": "our DFT code", "known_error": "In our tests on over 100 crystals, our DFT code's and VASP's mean charges of an element differed by 0.01 e in the median, and by about 0.3 e at most, in perchlorates, where our DFT code's match a calculation with all the electrons."}, "notes": ["Sites are numbered by element in the order of the structure's list, and are given only where an element's atoms differ by 0.05 e or more.", "A Bader charge is not an oxidation state: in a salt it's usually smaller, and in an alloy it also counts how the atoms share the space.", "Our own script averages the atoms' charges, and gives any maximum of the density on a bond between two like atoms of a non-metal or metalloid to those atoms.", "Electrons between the atoms, as in an electride, count as an atom's unless the density has a maximum there.", "The values leave out spin–orbit coupling.", "The remaining notes are on the crystal's structure and ground state.", "r²SCAN+rVV10 can give a metal moments that are too large, or that the real one lacks, and can choose the wrong order."], "caution": "The crystal's structure or ground state is in some doubt; see the notes after the results.", "values": {"mean_charges_e": {"Fe": 0.29, "Ta": 1.34, "Te": -0.41}, "charges_of_unlike_sites_e": {"Te1": -0.12, "Te2": -0.53, "Te3": -0.59, "Te4": -0.5, "Te5": -0.59, "Te6": -0.38, "Te7": -0.12, "Te8": -0.42}, "mean_basin_volumes_Å3": {"Fe": 12.2, "Ta": 15.1, "Te": 31.7}}, "structure": {"cell": {"a": 3.668, "b": 12.533, "c": 13.406}, "sites": [["Fe", "2a", 0, 0.0393, 0], ["Fe", "2a", 0, 0.2577, 0.4866], ["Ta", "2a", 0, 0.5557, 0.9996], ["Ta", "2a", 0, 0.7713, 0.4901], ["Te", "2a", 0, 0.0661, 0.3988], ["Te", "2a", 0, 0.1707, 0.8477], ["Te", "2a", 0, 0.3516, 0.1046], ["Te", "2a", 0, 0.3877, 0.642], ["Te", "2a", 0, 0.5673, 0.3873], ["Te", "2a", 0, 0.6973, 0.8512], ["Te", "2a", 0, 0.8477, 0.0873], ["Te", "2a", 0, 0.9158, 0.6359]], "relaxed_in": "r²SCAN+rVV10", "starting_structure": "a guess, made by putting other elements into another crystal's structure, and relaxing or resizing it with learned potentials"}, "ground_state": {"method": "r²SCAN+rVV10", "program": "our DFT code", "energy_above_hull_meV_per_atom": 19, "magnetic_order": "antiferromagnetic", "kind_of_order_is_decided_in_this_method": false}, "notes_on_the_results": {"notes": ["The remaining notes are on the crystal's structure and ground state.", "The magnetic order is undecided, since the lowest states are too close to rank with confidence."]}, "run_times": {"this_property": ["Our DFT code, r²SCAN+rVV10 single point with Bader charges (24 atoms, 162 k-points, spin-polarised): 6.9 min on 16 vCPUs (AMD EPYC)."]}}